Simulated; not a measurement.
{"film": "amorphous In–Ge oxide (In:Ge = 5:1)", "defect": "an oxygen vacancy", "series": "Oxygen vacancies in amorphous In–Ge oxide (In:Ge = 5:1), from site to site", "method": "Plane-wave PAW DFT in our DFT code, at the one k-point (¼, ¼, ¼) and at the film's own fixed lattice. r²SCAN found the structures, with the middle of a smooth cutoff at 330 eV in the searches and then at 540 eV. HSE06, DD-PBE0 and HISS are single points at those structures, at 510 eV. DD-PBE0 has 1/ε∞ = 0.26 of exact exchange, by the film's calculated ε∞, and HISS is a double range-separated hybrid. An even number of electrons was relaxed without spin, and then tested for a lower magnetic state in r²SCAN, but in the hybrids only at saddles with a narrow gap. \"HSE06, relaxed\" is no single point, but has each structure converged again in HSE06. At each charge DFT relaxed starting structures about the site, and for a full shell that stayed there a learned potential proposed more. The lowest form at the site was taken, which needn't be the lowest in the cell. Where hops were searched, it then settled, step by step, into any lower minimum that it reaches with its electrons kept, either over less than 0.2 eV or, if that minimum is no hop away, by a way no higher than its lowest hop. Values are for the settled form unless they say otherwise. A vacancy lies at that O site of the perfect film which is left over when all O are matched to those by the least movement, so it can move while trapped electrons stay on some of the same metals. An ionised one often settles at another site, and its main level then includes that move. Annealing, which wasn't done, would let an ionised one find lower sites and the glass close up further about it, and so raise its levels. Where no other start held two electrons, some moved metals or an O by 1 to 3 Å to make room for them, and how fast such a form arises is unknown. A hop moves an O or H by over 1.5 Å to another site, or changes what an H is bonded to. It keeps any trapped electrons at every minimum and saddle on its way, and in r²SCAN has a barrier back of at least 0.15 eV. Its barrier is r²SCAN's highest saddle over the start, with no zero-point energy or correction for images. Where it has several, those within 0.1 eV of that one were tested too, and some lower ones, as where its prefactor is large. Its rate adds the waiting time over any of them that lengthens the wait by a quarter or more in some method. An untested one may still be the slowest. A rate is along that one way, and counts no time in any minimum but the start. A hop's end may fall further. A single hop may be undone, so these aren't the activation energies of diffusion. Climbing-image nudged elastic bands (NEBs) ran towards the likeliest neighbouring minima. A saddle was sought at each hump, and any that converged was relaxed down both sides, until saddles, or NEBs with no hump, joined the two ends, or a few rounds had run. The lowest hops found are given, with each sort of end in turn. Rates are from harmonic transition-state theory with quantum modes and no thermal expansion, times Skodje and Truhlar's tunnelling factor for a parabolic barrier. A prefactor is one saddle's rate divided by exp(−barrier/kT), so it includes the zero-point energy, which the barrier leaves out. Every method's rate has r²SCAN's prefactor, in which any other mode within 15 cm⁻¹ of zero counts as 15. The modes are the whole cell's, at the lower cutoff. Structures and charges are r²SCAN's. A metal counts as bonded to O and to H within 2.65 and 2.45 Å for In and 2.35 and 2.1 Å for Ge. A bond to O is broken or made if it passes that by 0.15 Å on both sides. Coordinates are in Å from the O, the vacant site, the H or the middle of two H.", "film's_making": "The film is modelled by 6 cubic and periodic cells of 155 atoms, with no surface and no hydrogen of their own. They're fully oxidised (In at +3, Ge at +4), so no cation dopes them, and they have no carriers. A learned potential cooled each from a melt, at 30 K/ps from 1,900 to 700 K, at no pressure. Its cations began mixed at random, and cells so small can't show whether they would separate. 1 more of this film's cells was dropped for beginning to crystallise. r²SCAN relaxed the cells to zero pressure, though a cube keeps a shear stress, mostly of 1 to 2 GPa, and aged them: it put a vacancy (neutral, and +2) or a proton at each O, or a hydride beside each metal atom, relaxed, undid that and relaxed again, and kept forms that were over 0.04 eV lower with no O–O or metal–metal bond. A wider search can still find lower ones. A sputtered or ALD film isn't made so, and its structure may differ.", "known_errors": "A random sample of defects was repeated, across some tens of amorphous oxides of In or Sn with various other cations. At the same structures, 55 r²SCAN barriers differed in VASP by 0.04 eV (root mean square; 5% of their mean). Against the RPA at the same structures, 227 barriers differed by 14% of their mean in r²SCAN, 8% in HSE06, 7% in DD-PBE0 and 18% in HISS (root mean squares). On average r²SCAN's were 7% lower, and HISS's 7% higher. The following tests are of the same methods in amorphous In–Ga–Zn oxides, and not in this film. At 34 sites r²SCAN's search was repeated with twice the effort and another seed. Of their 50 lowest barriers, 37 stayed within 0.05 eV. The rest moved by a median of 24%, and three several-fold, mostly as the defect began in another form. At the full cutoff and with opposite finite differences, 12 hops' r²SCAN prefactors moved by 0.08 of a decade (root mean square; 20%), but the harmonic approximation itself wasn't tested. Converged again in cells eight times as large, in r²SCAN at the lower cutoff, 61 barriers moved by 0.10 eV (root mean square; 12% of their mean), and most where the defect rearranges the film widely. Nine more had saddles whose filled level lay over r²SCAN's conduction edge or within 0.3 eV of it, and at least four of those ionised. Even with their electrons kept at the defect, the nine fell by 25% on average (17% in HSE06 at those structures), and two by over 75%. ", "lab_check": "Nothing that this method gives for defects in this film has been checked against measurements. Against six measured amorphous oxides with Sn or Mg, HSE06's gaps were on average 31% too narrow, and HISS's and DD-PBE0's 12 and 15% off (root mean squares). What follows is of the same method in oxides of In, Ga and Zn alone. We found no measured barrier or rate that is known to be this defect's, so these values are unchecked. Models of films' anneals and transistors' drift that were built on like calculations have missed their tests against measurements.", "cell": {"atoms": "In50 Ge10 O95", "side_Å": 12.72, "film's_density_g/cm³": 6.45}, "site": "cell 2, site 79 (In4), an O that was chosen at random, apart from its cell's others", "charges": [{"charge": "+2", "start": {"vacant_O_site_in_the_perfect_film": {"its_metals_(and_how_many_O_each_has)": "In at 2.10 Å (5 O), In at 2.15 Å (6 O), In at 2.21 Å (6 O), In at 2.29 Å (6 O)", "Bader_charge_e": -1.29, "electron's_potential_energy_over_the_mean_at_O_eV": 0.12}}, "search": "12 relaxations at neighbouring places, 18 NEBs and 22 saddles", "hops": [{"hop": "the vacancy moves", "saddles_on_the_way": 1, "at_the_highest": "a rearrangement on the way", "film's_change": {"furthest_move": "O by 1.55 Å", "move_over_0.5_Å": "4 O and 3 In", "bonds_broken": "7 In–O and 1 Ge–O", "bonds_made": "8 In–O"}, "saddle": {"its_unstable_mode_moves_most": "In", "moving_O's_metals": "In at 2.04 Å (4 O), In at 2.11 Å (6 O), In at 2.18 Å (6 O)", "atoms_within_3.5_Å_of_the_moving_O_xyz": "O 0.00 0.00 0.00; In -0.31 2.00 -0.24; In -1.05 -0.28 1.80; In -0.22 -1.93 -0.98; O -0.84 -2.34 1.00; O -2.08 1.53 0.96; O 1.47 1.25 -2.11; Ge 2.27 -0.54 1.81; O 0.83 -1.13 2.65; O 2.99 -0.44 0.20; O 1.47 -1.75 -2.21; O 0.46 2.53 2.09", "imaginary_wavenumber_cm⁻¹": 53}, "end": {"metals_about_the_emptied_site": "In3Ge"}, "end_over_the_start_eV": {"r²SCAN": 0.31, "HSE06": 0.16, "DD-PBE0": 0.14, "HISS": -0.07, "HSE06, relaxed": 0.1}, "barrier_eV": {"r²SCAN": 0.47, "HSE06": 0.45, "DD-PBE0": 0.45, "HISS": 0.4, "HSE06, relaxed": 0.44}, "barrier's_range_across_methods": {"eV": 0.07, "percent_of_their_mean": 16}, "zero-point_change_eV": 0.0, "rates": {"100 °C": {"prefactor_THz": 34.0, "log10_of_the_rate_per_second": {"r²SCAN": 7.1, "HSE06": 7.5, "DD-PBE0": 7.5, "HISS": 8.1, "HSE06, relaxed": 7.6}, "range_in_decades": 1.0}, "250 °C": {"prefactor_THz": 39.0, "log10_of_the_rate_per_second": {"r²SCAN": 9.0, "HSE06": 9.3, "DD-PBE0": 9.3, "HISS": 9.7, "HSE06, relaxed": 9.3}, "range_in_decades": 0.7}, "400 °C": {"prefactor_THz": 41.0, "log10_of_the_rate_per_second": {"r²SCAN": 10.1, "HSE06": 10.3, "DD-PBE0": 10.3, "HISS": 10.6, "HSE06, relaxed": 10.3}, "range_in_decades": 0.5}}}, {"hop": "the vacancy moves", "saddles_on_the_way": 1, "film's_change": {"furthest_move": "O by 3.13 Å", "move_over_0.5_Å": "9 O, 3 In and 1 Ge", "bonds_broken": "11 In–O", "bonds_made": "14 In–O"}, "saddle": {"its_unstable_mode_moves_most": "O", "moving_O's_metals": "In at 1.99 Å (5 O), In at 2.08 Å (6 O)", "atoms_within_3.5_Å_of_the_moving_O_xyz": "O 0.00 0.00 0.00; In -0.72 -1.26 -1.35; In -1.17 0.22 1.70; O 1.09 1.33 2.09; O -2.15 0.75 -1.67; O 0.33 -2.87 -0.35; O -0.14 -1.30 2.71; In -1.46 2.64 -0.91; O -2.01 2.17 1.23; O 0.28 3.35 -0.04; In 2.43 -2.31 -0.23; O -3.03 -1.08 1.13; In 2.86 1.66 0.91; In 1.83 -0.54 2.93", "imaginary_wavenumber_cm⁻¹": 39}, "end": {"metals_about_the_emptied_site": "In3"}, "end_over_the_start_eV": {"r²SCAN": -1.57, "HSE06": -1.55, "DD-PBE0": -1.56, "HISS": -1.69, "HSE06, relaxed": -1.53}, "barrier_eV": {"r²SCAN": 0.48, "HSE06": 0.53, "DD-PBE0": 0.54, "HISS": 0.59, "HSE06, relaxed": 0.54}, "barrier's_range_across_methods": {"eV": 0.11, "percent_of_their_mean": 20}, "zero-point_change_eV": -0.03, "rates": {"100 °C": {"prefactor_THz": 51.0, "log10_of_the_rate_per_second": {"r²SCAN": 7.2, "HSE06": 6.5, "DD-PBE0": 6.4, "HISS": 5.7, "HSE06, relaxed": 6.5}, "range_in_decades": 1.4}, "250 °C": {"prefactor_THz": 47.0, "log10_of_the_rate_per_second": {"r²SCAN": 9.0, "HSE06": 8.5, "DD-PBE0": 8.5, "HISS": 8.0, "HSE06, relaxed": 8.5}, "range_in_decades": 1.0}, "400 °C": {"prefactor_THz": 46.0, "log10_of_the_rate_per_second": {"r²SCAN": 10.0, "HSE06": 9.7, "DD-PBE0": 9.6, "HISS": 9.3, "HSE06, relaxed": 9.7}, "range_in_decades": 0.8}}}, {"hop": "the vacancy moves", "saddles_on_the_way": 3, "at_the_highest": "a rearrangement on the way", "film's_change": {"furthest_move": "O by 3.44 Å", "move_over_0.5_Å": "7 O, 5 In and 1 Ge", "bonds_broken": "10 In–O and 1 Ge–O", "bonds_made": "11 In–O"}, "saddle": {"its_unstable_mode_moves_most": "O", "moving_O's_metals": "In at 2.02 Å (5 O), In at 2.10 Å (5 O), In at 2.19 Å (6 O)", "atoms_within_3.5_Å_of_the_moving_O_xyz": "O 0.00 0.00 0.00; In 1.70 -0.14 -1.08; In -1.88 -0.88 0.31; In 0.08 1.63 1.45; O -1.97 0.93 1.36; O 2.00 1.77 0.15; In 1.29 -1.66 1.76; O -0.75 -2.22 1.55; O 1.06 -1.95 -1.91; O 1.83 0.49 2.30; O -2.07 -0.88 -2.16; O 2.92 -1.36 0.26; In -1.64 1.06 -2.71; O -0.36 3.42 0.44", "imaginary_wavenumber_cm⁻¹": 109}, "end": {"metals_about_the_emptied_site": "In4"}, "end_over_the_start_eV": {"r²SCAN": -0.88, "HSE06": -0.81, "DD-PBE0": -0.8, "HISS": -0.83}, "barrier_eV": {"r²SCAN": 0.74, "HSE06": 0.75, "DD-PBE0": 0.76, "HISS": 0.84, "HSE06, relaxed": 0.76}, "barrier's_range_across_methods": {"eV": 0.1, "percent_of_their_mean": 13}, "zero-point_change_eV": -0.03, "rates": {"100 °C": {"prefactor_THz": 7.8, "log10_of_the_rate_per_second": {"r²SCAN": 2.9, "HSE06": 2.8, "DD-PBE0": 2.6, "HISS": 1.5, "HSE06, relaxed": 2.7}, "range_in_decades": 1.3}, "250 °C": {"prefactor_THz": 7.0, "log10_of_the_rate_per_second": {"r²SCAN": 5.7, "HSE06": 5.6, "DD-PBE0": 5.5, "HISS": 4.8, "HSE06, relaxed": 5.5}, "range_in_decades": 0.9}, "400 °C": {"prefactor_THz": 6.7, "log10_of_the_rate_per_second": {"r²SCAN": 7.3, "HSE06": 7.2, "DD-PBE0": 7.1, "HISS": 6.5, "HSE06, relaxed": 7.2}, "range_in_decades": 0.7}}, "notes": ["At the end, relaxing in HSE06 led to another structure, with a move of 0.5 Å, so that has no value."]}]}, {"charge": "0", "start": {"vacant_O_site_in_the_perfect_film": {"its_metals_(and_how_many_O_each_has)": "In at 2.10 Å (5 O), In at 2.15 Å (6 O), In at 2.21 Å (6 O), In at 2.29 Å (6 O)", "Bader_charge_e": -1.29, "electron's_potential_energy_over_the_mean_at_O_eV": 0.12}, "trapped_electrons": {"of_the_highest_filled_level": "In with 3 O has 22% (and gains 0.77 e), In with 4 O has 13% (and gains 0.42 e)", "closest_of_those_metals": "In–In at 3.00 Å, against 4.00 in the perfect film"}}, "search": "13 relaxations at neighbouring places, 9 NEBs and 8 saddles", "ionising": "It can give electrons to the conduction band. In r²SCAN the lowest such way found has its top 0.25 eV over the start. That is only an upper bound, and has no rate, since the band lies well over its true edge at this k-point.", "hops": "None with a converged saddle and its electrons trapped all the way was found within about 3.5 eV, which doesn't show that there is none.", "notes": ["The search went on past any minimum in which its electrons stayed on the same two metals, or in the same lone pair of a Sn, Sb or Ge, and counted that as its own site."]}], "note_on_the_runs": "A run of rough relaxations has up to four, with the time of all and the steps of the longest.", "run_times": ["rough r²SCAN relaxations of a search, in our DFT code, 7 runs (154 atoms): 123 to 984 s each on 4 vCPUs (AMD EPYC, Intel Xeon).", "rough r²SCAN bands, with their saddles and descents, in our DFT code, 27 runs (154 atoms): 210 to 4,749 s each on 4 vCPUs (AMD EPYC, Intel Xeon).", "r²SCAN saddle search and single point, in our DFT code, 3 runs (154 atoms): 173 to 392 s each on 8 vCPUs (AMD EPYC, Intel Xeon).", "single points in HSE06, DD-PBE0, HISS, with the search for lower states, in our DFT code, 6 runs (154 atoms): 37 to 44 s each on one H100.", "HSE06 saddle search and single point, in our DFT code, 3 runs (154 atoms): 31 to 36 s each on one H100.", "r²SCAN relaxation and single point, in our DFT code, 4 runs (154 atoms): 213 to 261 s each on 8 vCPUs (AMD EPYC, Intel Xeon).", "HSE06 relaxation and single point, in our DFT code, 3 runs (154 atoms): 22 to 23 s each on one H100.", "the whole cell's rough r²SCAN force constants, by finite differences, in our DFT code, 4 runs (154 atoms): 144 to 158 s each on one H100."]}